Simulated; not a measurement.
{"material": "Pnma P₂O₅(100) on P3₁21 Te(10-10)", "family": "junctions of semiconductors and insulators", "design": {"substrate": "Te", "film": "P2O5", "fit": 1}, "method": "One abrupt interface between two stoichiometric slabs in vacuum, at 0 K, with the film strained to the substrate. Indices are on the axes of each space group's standard setting. Each crystal was relaxed beforehand in r²SCAN+rVV10 in VASP. The learned potential PET-MAD ranked its faces and endings, and with D3 chose the arrangement, and but for magnetic metals and some other magnets set the film's thinning and inner displacements and each slab's far face, which DFT holds as they are. r²SCAN+rVV10 in our DFT code (PAW, 480 eV, dipole correction) relaxed up to 6 Å on each side of the interface, and the same atoms of each slab alone, for up to three pairs of endings. The values are those of the pair with the highest work of separation less the cost of its two cuts, which is the potential's less what the bare slabs gain in DFT. Band edges are those of the unstrained bulk crystals in HSE06, plus any spin–orbit shift from r²SCAN in VASP, lined up by the atoms' potentials in each slab's middle, and followed to the interface along any field there.", "check_against_measurements": {"summary": "The valence offsets were compared with published measurements on 103 pairs, whatever face was measured, and the conduction offsets on 40, many of them derived from measured gaps. They were 0.91 and 0.93 eV off (root mean square). Half of the valence offsets were within 0.38 eV, but 19 missed by over 1 eV, and the worst by 3.9 eV. Sorted afterwards, those with a face that is said to be made neutral by a partly filled plane, or with a warning of a field, did no better than predicting no change, and those with a gap of over 6 eV were about 1.2 eV off. The work and the dipole are unchecked. About a fifth of the library was added after this comparison: most of its magnets, ordered alloys and semimetals, every crystal of over 24 atoms, and those with Pr, Nd or a noble gas.", "properties": {"valence offset": {"bar": "missed, with a mean error in a change of 0.92 eV, against a bar of 0.35 and 1.76 for predicting no change", "least_change_taken_as_resolved": "0.95 eV"}, "conduction offset": {"bar": "missed, with a mean error in a change of 0.70 eV, against a bar of 0.35 and 1.42 for predicting no change", "least_change_taken_as_resolved": "0.95 eV"}}}, "warnings": ["Only those faces of P₂O₅ that have small cells were tried, so it may have one of lower energy.", "Nothing tests how far the two crystals would react in time, or whether this interface could be grown. Other faces, endings or oxygen contents can give very different values."], "substrate": {"formula": "Te", "space_group": "P3_121", "lattice_lengths_A": [4.467, 4.467, 5.95], "face": "(10-10)", "cells_in_the_ending": 1, "outer_planes_before_relaxing": "Te, Te at 1.0 Å, Te at 2.1 Å", "hse06_gap_eV": 0.41, "r2scan_rvv10_gap_without_spin_orbit_coupling_eV": 0.34, "spin_orbit_coupling_included": true, "bare_ionisation_energy_eV": 4.7, "bare_electron_affinity_eV": 4.29}, "film": {"formula": "P2O5", "space_group": "Pnma", "lattice_lengths_A": [9.046, 4.888, 7.095], "face": "(100)", "cells_in_the_ending": 1, "outer_planes_before_relaxing": "O, P at 1.4 Å, O₃ at 1.7 Å, PO at 2.6 Å", "on_the_relaxed_bare_face": "each element's outermost atom lies at a depth of 0.0 Å for O and 1.3 Å for P", "note": "The lattice lengths are the unstrained crystal's, and the bare levels the strained film's.", "hse06_gap_eV": 7.61, "r2scan_rvv10_gap_without_spin_orbit_coupling_eV": 6.35, "spin_orbit_coupling_included": false, "bare_ionisation_energy_eV": 10.87, "bare_electron_affinity_eV": 3.26}, "fit": "3 cells of P₂O₅(100) on 4 of Te(10-10), with [011] along [1-210], in 106.3 Å² and 240 atoms; the film is strained by +4.0% and −1.7% in the plane and −0.9% along its normal", "values": {"valence_offset_eV": -6.18, "conduction_offset_eV": 1.01, "work_of_separation_J_per_m2": 0.13, "shortest_distance_across_A": 3.09, "interface_dipole_eV": -0.02, "alignment": "straddling (type I), with the lower conduction edge in Te and the higher valence edge in Te"}, "standard_errors": {}, "definitions": {"valence_offset_eV": "The film's valence edge less the substrate's.", "conduction_offset_eV": "The film's conduction edge less the substrate's.", "work_of_separation_J_per_m2": "The energy to part the interface into two relaxed slabs, with the film still strained.", "shortest_distance_across_A": "The shortest distance between an atom of the substrate and one of the film.", "interface_dipole_eV": "How far joining raises the film's levels against the substrate's, from where a common vacuum level puts them."}, "search": ["the learned potential PET-MAD, with D3's dispersion, relaxed 32 placings, and has a work of separation of 0.32 J/m² for this one", "Te ends, before relaxing and in one cell of its face, in Te, Te at 1.0 Å, Te at 2.1 Å", "P₂O₅ ends, before relaxing and in one cell of its face, in O, P at 1.4 Å, O₃ at 1.7 Å, PO at 2.6 Å"], "other_endings": [], "bonding": "shortest distance across 3.09 Å (O–Te, the film's atom first); contacts within 1.17 times their covalent radii and 0.7 Å of both atoms' shortest: none", "structure": {"cell_A": [[8.933, 0.0, 0.0], [0.0, 11.901, 0.0], [0.0, 0.0, 56.0]], "symbols": "Te Te Te Te Te Te Te Te Te Te Te Te Te Te Te Te Te Te Te Te Te Te Te Te Te Te Te Te Te Te Te Te Te Te Te Te Te Te Te Te Te Te Te Te Te Te Te Te Te Te Te Te Te Te Te Te Te Te Te Te Te Te Te Te Te Te Te Te Te Te Te Te O P O O O O P P O O O O P O O P O O O O P P O O O O P O O P O O O O P P O O O O P O O P O O O O P P O O O O P O O P O O O O P P O O O O P O O P O O O O P P O O O O P O O P O O O O P P O O O O P O O P O O O O P P O O O O P O O P O O O O P P O O O O P O O P O O O O P P O O O O P O O P O O O O P P O O O O P O O P O O O O P P O O O O P O", "substrate_atoms": 72, "positions_from_the_learned_potential_A": [[2.75, 11.79, 6.81], [1.07, 1.9, 7.72], [2.82, 3.88, 8.83], [0.57, 11.89, 10.73], [3.28, 1.98, 11.74], [0.59, 3.97, 12.77], [2.83, 0.0, 14.58], [1.05, 1.98, 15.61], [2.83, 3.97, 16.63], [0.59, 0.0, 18.45], [3.28, 1.98, 19.48], [0.59, 3.97, 20.5], [2.83, 0.0, 22.32], [1.05, 1.98, 23.34], [2.82, 3.97, 24.36], [0.42, 0.04, 26.25], [3.14, 2.02, 27.26], [0.42, 3.95, 28.31], [2.75, 5.84, 6.81], [1.07, 7.85, 7.72], [2.82, 9.83, 8.83], [0.57, 5.94, 10.73], [3.28, 7.93, 11.74], [0.59, 9.92, 12.77], [2.83, 5.95, 14.58], [1.05, 7.93, 15.61], [2.83, 9.92, 16.63], [0.59, 5.95, 18.45], [3.28, 7.93, 19.48], [0.59, 9.92, 20.5], [2.83, 5.95, 22.32], [1.05, 7.93, 23.34], [2.8, 9.92, 24.37], [0.52, 5.96, 26.37], [3.27, 8.03, 27.33], [0.41, 10.0, 28.27], [7.22, 11.79, 6.81], [5.54, 1.9, 7.72], [7.28, 3.88, 8.83], [5.04, 11.89, 10.73], [7.75, 1.98, 11.74], [5.06, 3.97, 12.77], [7.29, 0.0, 14.58], [5.52, 1.98, 15.61], [7.29, 3.97, 16.63], [5.06, 0.0, 18.45], [7.75, 1.98, 19.48], [5.06, 3.97, 20.5], [7.29, 0.0, 22.32], [5.52, 1.98, 23.34], [7.29, 3.98, 24.38], [4.98, 0.08, 26.1], [7.57, 2.04, 27.29], [4.8, 3.99, 28.25], [7.22, 5.84, 6.81], [5.54, 7.85, 7.72], [7.28, 9.83, 8.83], [5.04, 5.94, 10.73], [7.75, 7.93, 11.74], [5.06, 9.92, 12.77], [7.29, 5.95, 14.58], [5.52, 7.93, 15.61], [7.29, 9.92, 16.63], [5.06, 5.95, 18.45], [7.75, 7.93, 19.48], [5.06, 9.92, 20.5], [7.29, 5.95, 22.32], [5.52, 7.93, 23.34], [7.29, 9.92, 24.36], [4.98, 5.99, 26.26], [7.64, 8.0, 27.35], [5.08, 10.04, 28.1], [5.77, 7.89, 49.19], [6.14, 8.4, 47.9], [6.04, 9.98, 47.75], [7.65, 8.1, 47.48], [0.34, 10.48, 47.57], [5.32, 7.9, 46.63], [8.45, 7.02, 46.64], [1.04, 10.99, 46.41], [0.85, 7.81, 46.33], [7.72, 6.41, 45.56], [3.17, 7.98, 45.47], [1.68, 9.93, 45.42], [1.69, 8.39, 45.13], [7.66, 9.39, 44.74], [1.29, 8.08, 43.76], [7.28, 9.07, 43.37], [5.81, 9.49, 42.98], [7.27, 7.52, 43.08], [1.28, 11.1, 42.95], [8.18, 9.62, 42.21], [7.97, 6.53, 42.08], [0.53, 10.49, 41.88], [3.71, 9.62, 41.75], [8.72, 7.13, 41.01], [2.81, 7.52, 40.87], [1.34, 9.49, 40.97], [2.82, 9.07, 40.59], [5.81, 8.07, 40.24], [3.2, 9.4, 39.23], [6.19, 8.39, 38.88], [6.2, 9.94, 38.59], [7.67, 7.97, 38.5], [0.28, 10.33, 38.47], [5.29, 7.85, 37.73], [8.48, 6.97, 37.59], [1.03, 10.94, 37.4], [0.83, 7.85, 37.27], [7.73, 6.35, 36.53], [3.2, 7.97, 36.49], [1.74, 9.94, 36.4], [1.73, 8.4, 36.12], [7.7, 9.4, 35.79], [1.35, 8.09, 34.74], [7.3, 9.08, 34.43], [5.82, 9.49, 34.05], [7.33, 7.54, 34.1], [1.31, 11.09, 33.95], [8.14, 9.68, 33.23], [7.98, 6.51, 33.11], [0.54, 10.45, 32.92], [3.67, 9.56, 32.91], [8.64, 7.02, 31.93], [2.98, 7.48, 31.75], [1.31, 9.33, 32.09], [2.82, 9.06, 31.68], [3.14, 9.61, 30.38], [2.79, 11.86, 49.19], [3.16, 0.47, 47.9], [3.06, 2.05, 47.75], [4.67, 0.16, 47.48], [6.29, 2.55, 47.57], [2.34, 11.87, 46.63], [5.47, 10.99, 46.64], [6.99, 3.05, 46.41], [6.8, 11.78, 46.33], [4.74, 10.38, 45.56], [0.19, 0.05, 45.47], [7.64, 2.0, 45.42], [7.64, 0.46, 45.13], [4.68, 1.45, 44.74], [7.24, 0.14, 43.76], [4.3, 1.14, 43.37], [2.83, 1.55, 42.98], [4.3, 11.49, 43.08], [7.24, 3.17, 42.95], [5.2, 1.68, 42.21], [4.99, 10.5, 42.08], [6.48, 2.56, 41.88], [0.74, 1.68, 41.75], [5.74, 11.1, 41.01], [8.77, 11.49, 40.87], [7.3, 1.55, 40.97], [8.77, 1.13, 40.59], [2.83, 0.14, 40.24], [0.23, 1.46, 39.23], [3.22, 0.46, 38.88], [3.22, 2.0, 38.59], [4.69, 0.04, 38.5], [6.23, 2.39, 38.47], [2.31, 11.81, 37.73], [5.5, 10.93, 37.59], [6.99, 3.0, 37.4], [6.78, 11.82, 37.27], [4.75, 10.32, 36.53], [0.22, 0.04, 36.49], [7.69, 2.01, 36.4], [7.68, 0.46, 36.11], [4.77, 1.5, 35.69], [7.31, 0.15, 34.73], [4.37, 1.17, 34.34], [2.89, 1.59, 33.96], [4.36, 11.53, 34.05], [7.32, 3.12, 33.87], [5.22, 1.73, 33.12], [4.99, 10.44, 33.1], [6.55, 2.52, 32.81], [0.73, 1.64, 32.82], [5.67, 10.9, 31.9], [8.92, 11.42, 31.77], [7.34, 1.46, 31.91], [8.85, 1.1, 31.58], [0.33, 1.52, 30.26], [8.74, 3.93, 49.19], [0.18, 4.43, 47.9], [0.08, 6.02, 47.75], [1.7, 4.13, 47.48], [3.32, 6.51, 47.57], [8.29, 3.93, 46.63], [2.49, 3.05, 46.64], [4.02, 7.02, 46.41], [3.83, 3.85, 46.33], [1.76, 2.45, 45.56], [6.15, 4.01, 45.47], [4.66, 5.97, 45.42], [4.66, 4.42, 45.13], [1.7, 5.42, 44.74], [4.26, 4.11, 43.76], [1.32, 5.1, 43.37], [8.79, 5.52, 42.98], [1.32, 3.56, 43.08], [4.26, 7.13, 42.95], [2.23, 5.65, 42.21], [2.01, 2.56, 42.08], [3.5, 6.53, 41.88], [6.69, 5.65, 41.75], [2.77, 3.17, 41.01], [5.79, 3.55, 40.87], [4.32, 5.52, 40.97], [5.79, 5.1, 40.59], [8.78, 4.11, 40.24], [6.18, 5.43, 39.23], [0.24, 4.42, 38.88], [0.25, 5.97, 38.59], [1.71, 4.01, 38.5], [3.26, 6.36, 38.47], [8.27, 3.88, 37.73], [2.53, 3.0, 37.59], [4.01, 6.97, 37.4], [3.8, 3.88, 37.27], [1.77, 2.39, 36.53], [6.18, 4.01, 36.49], [4.71, 5.98, 36.4], [4.71, 4.43, 36.11], [1.79, 5.42, 35.73], [4.34, 4.12, 34.73], [1.39, 5.11, 34.38], [8.84, 5.54, 34.03], [1.38, 3.57, 34.05], [4.32, 7.09, 33.91], [2.23, 5.69, 33.17], [2.03, 2.54, 33.05], [3.55, 6.47, 32.86], [6.68, 5.61, 32.89], [2.68, 3.06, 31.87], [5.99, 3.54, 31.71], [4.35, 5.42, 31.97], [5.88, 5.13, 31.62], [6.29, 5.67, 30.34]], "relaxed_positions_A": [[2.75, 11.79, 6.81], [1.07, 1.9, 7.72], [2.82, 3.88, 8.83], [0.57, 11.89, 10.73], [3.28, 1.98, 11.74], [0.59, 3.97, 12.77], [2.83, 0.0, 14.58], [1.05, 1.98, 15.61], [2.83, 3.97, 16.63], [0.59, 0.0, 18.45], [3.28, 1.98, 19.48], [0.59, 3.97, 20.5], [2.83, 0.0, 22.32], [1.05, 1.98, 23.34], [2.82, 3.97, 24.35], [0.49, 0.04, 26.21], [3.2, 1.95, 27.19], [0.46, 3.98, 28.25], [2.75, 5.84, 6.81], [1.07, 7.85, 7.72], [2.82, 9.83, 8.83], [0.57, 5.94, 10.73], [3.28, 7.93, 11.74], [0.59, 9.92, 12.77], [2.83, 5.95, 14.58], [1.05, 7.93, 15.61], [2.83, 9.92, 16.63], [0.59, 5.95, 18.45], [3.28, 7.93, 19.48], [0.59, 9.92, 20.5], [2.83, 5.95, 22.32], [1.05, 7.93, 23.34], [2.81, 9.92, 24.36], [0.56, 5.96, 26.29], [3.31, 7.99, 27.26], [0.43, 9.98, 28.21], [7.22, 11.79, 6.81], [5.54, 1.9, 7.72], [7.28, 3.88, 8.83], [5.04, 11.89, 10.73], [7.75, 1.98, 11.74], [5.06, 3.97, 12.77], [7.29, 0.0, 14.58], [5.52, 1.98, 15.61], [7.29, 3.97, 16.63], [5.06, 0.0, 18.45], [7.75, 1.98, 19.48], [5.06, 3.97, 20.5], [7.29, 0.0, 22.32], [5.52, 1.98, 23.34], [7.28, 3.98, 24.37], [5.05, 0.05, 26.07], [7.64, 2.02, 27.23], [4.87, 3.96, 28.15], [7.22, 5.84, 6.81], [5.54, 7.85, 7.72], [7.28, 9.83, 8.83], [5.04, 5.94, 10.73], [7.75, 7.93, 11.74], [5.06, 9.92, 12.77], [7.29, 5.95, 14.58], [5.52, 7.93, 15.61], [7.29, 9.92, 16.63], [5.06, 5.95, 18.45], [7.75, 7.93, 19.48], [5.06, 9.92, 20.5], [7.29, 5.95, 22.32], [5.52, 7.93, 23.34], [7.29, 9.91, 24.35], [5.02, 5.98, 26.18], [7.68, 7.95, 27.25], [5.12, 9.99, 28.05], [5.75, 7.88, 49.22], [6.13, 8.39, 47.93], [6.03, 9.98, 47.77], [7.64, 8.09, 47.51], [0.33, 10.47, 47.59], [5.3, 7.89, 46.66], [8.44, 7.01, 46.67], [1.03, 10.98, 46.44], [0.84, 7.81, 46.36], [7.71, 6.41, 45.58], [3.16, 7.97, 45.49], [1.67, 9.93, 45.44], [1.67, 8.38, 45.15], [7.64, 9.38, 44.77], [1.27, 8.07, 43.79], [7.27, 9.06, 43.4], [5.8, 9.48, 43.01], [7.26, 7.52, 43.11], [1.27, 11.09, 42.97], [8.17, 9.61, 42.23], [7.96, 6.52, 42.1], [0.51, 10.48, 41.91], [3.7, 9.61, 41.78], [8.71, 7.13, 41.03], [2.8, 7.51, 40.9], [1.33, 9.48, 41.0], [2.8, 9.06, 40.62], [5.79, 8.07, 40.27], [3.19, 9.39, 39.26], [6.18, 8.38, 38.91], [6.19, 9.93, 38.62], [7.66, 7.97, 38.53], [0.27, 10.32, 38.49], [5.28, 7.84, 37.75], [8.47, 6.96, 37.62], [1.02, 10.93, 37.43], [0.81, 7.84, 37.29], [7.71, 6.35, 36.55], [3.19, 7.97, 36.52], [1.72, 9.93, 36.42], [1.71, 8.39, 36.13], [7.7, 9.39, 35.81], [1.33, 8.07, 34.76], [7.3, 9.08, 34.45], [5.82, 9.49, 34.09], [7.32, 7.54, 34.15], [1.28, 11.08, 34.0], [8.14, 9.67, 33.25], [7.97, 6.5, 33.14], [0.54, 10.45, 32.93], [3.68, 9.56, 32.95], [8.65, 7.03, 31.98], [2.98, 7.5, 31.78], [1.32, 9.34, 32.13], [2.83, 9.08, 31.69], [3.17, 9.67, 30.42], [2.78, 11.85, 49.22], [3.15, 0.46, 47.93], [3.05, 2.04, 47.77], [4.66, 0.15, 47.51], [6.28, 2.54, 47.59], [2.33, 11.86, 46.66], [5.46, 10.98, 46.67], [6.98, 3.05, 46.44], [6.79, 11.77, 46.36], [4.73, 10.37, 45.58], [0.18, 0.04, 45.49], [7.63, 1.99, 45.44], [7.63, 0.45, 45.15], [4.67, 1.45, 44.77], [7.23, 0.13, 43.79], [4.29, 1.13, 43.4], [2.82, 1.55, 43.01], [4.28, 11.48, 43.11], [7.23, 3.16, 42.97], [5.19, 1.67, 42.23], [4.98, 10.49, 42.1], [6.47, 2.55, 41.91], [0.72, 1.67, 41.78], [5.73, 11.09, 41.03], [8.76, 11.48, 40.9], [7.28, 1.54, 41.0], [8.76, 1.13, 40.62], [2.82, 0.13, 40.27], [0.21, 1.45, 39.26], [3.2, 0.45, 38.91], [3.21, 2.0, 38.62], [4.68, 0.03, 38.53], [6.22, 2.38, 38.49], [2.3, 11.81, 37.75], [5.49, 10.93, 37.62], [6.98, 2.99, 37.43], [6.77, 11.81, 37.29], [4.74, 10.31, 36.55], [0.21, 0.03, 36.52], [7.68, 2.0, 36.42], [7.67, 0.46, 36.13], [4.78, 1.5, 35.71], [7.3, 0.14, 34.76], [4.38, 1.18, 34.35], [2.89, 1.58, 33.99], [4.37, 11.53, 34.09], [7.29, 3.11, 33.91], [5.22, 1.73, 33.13], [4.99, 10.44, 33.13], [6.55, 2.53, 32.81], [0.73, 1.64, 32.85], [5.69, 10.9, 31.96], [8.9, 11.43, 31.82], [7.35, 1.48, 31.93], [8.86, 1.1, 31.59], [0.39, 1.52, 30.29], [8.73, 3.92, 49.22], [0.17, 4.43, 47.93], [0.07, 6.01, 47.77], [1.68, 4.12, 47.51], [3.3, 6.51, 47.59], [8.28, 3.93, 46.66], [2.48, 3.04, 46.67], [4.0, 7.01, 46.44], [3.81, 3.84, 46.36], [1.75, 2.44, 45.58], [6.14, 4.01, 45.49], [4.65, 5.96, 45.44], [4.65, 4.41, 45.15], [1.69, 5.41, 44.77], [4.25, 4.1, 43.79], [1.31, 5.1, 43.4], [8.77, 5.51, 43.01], [1.31, 3.55, 43.11], [4.25, 7.13, 42.97], [2.21, 5.64, 42.23], [2.0, 2.55, 42.1], [3.49, 6.52, 41.91], [6.68, 5.64, 41.78], [2.75, 3.16, 41.03], [5.78, 3.55, 40.9], [4.31, 5.51, 41.0], [5.78, 5.09, 40.62], [8.77, 4.1, 40.27], [6.17, 5.42, 39.26], [0.23, 4.42, 38.91], [0.23, 5.96, 38.62], [1.7, 4.0, 38.53], [3.24, 6.35, 38.49], [8.25, 3.87, 37.75], [2.52, 2.99, 37.62], [4.0, 6.96, 37.43], [3.79, 3.87, 37.29], [1.76, 2.38, 36.55], [6.16, 4.0, 36.52], [4.7, 5.97, 36.42], [4.69, 4.42, 36.13], [1.79, 5.42, 35.75], [4.32, 4.11, 34.75], [1.38, 5.11, 34.39], [8.83, 5.53, 34.06], [1.38, 3.57, 34.08], [4.28, 7.08, 33.96], [2.21, 5.69, 33.18], [2.02, 2.54, 33.07], [3.55, 6.49, 32.87], [6.67, 5.6, 32.93], [2.7, 3.07, 31.91], [5.98, 3.56, 31.73], [4.35, 5.43, 32.01], [5.88, 5.15, 31.63], [6.31, 5.74, 30.39]], "largest_force_eV_per_A": 0.079}, "run_times": ["structure search with the learned potential PET-MAD and D3 (240 atoms): 1,502 s on 16 vCPUs (AMD EPYC).", "r²SCAN+rVV10 potentials and edges of a bulk crystal in our DFT code, 2 runs (3 to 28 atoms): 4 to 7 s each on 16 vCPUs (AMD EPYC).", "HSE06 band edges of a bulk crystal in our DFT code (3 atoms): 7 s on 16 vCPUs (AMD EPYC).", "HSE06 band edges of a bulk crystal in our DFT code (28 atoms): 6 s on 60 vCPUs (AMD EPYC).", "r²SCAN+rVV10 relaxation of a slab in our DFT code, 3 runs (72 to 240 atoms): 73 to 1,329 s each on 16 vCPUs (AMD EPYC, Intel Xeon).", "r²SCAN+rVV10 single point of a slab in our DFT code, 3 runs (72 to 240 atoms): 119 to 1,036 s each on 16 vCPUs (Intel Xeon)."]}